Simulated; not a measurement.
{"series": "Pairs of Si on a site of Ge with a defect on a site of Ge in rutile GeO2, at the charge 0", "what_changes": "the partner", "about": "These values are gathered from the members' own records, and the series may have further members that aren't given here. A pair of members is compared in the methods that have both. The methods disagree on it if two put it in opposite orders, each by more than any stated margin, and it's otherwise too close to tell if one is within that margin. Signs are counted likewise. A percentage is null where the mean size is within the margin. Agreement between methods doesn't show that they're right.", "quantities": [{"quantity": "the relaxation volume, in Å³", "methods_and_checks": ["Plane-wave PAW DFT, from supercells' stresses, with each method on its own lattice. Against measurements, and as a share of their mean size, HSE06 missed the volumes of 12 dopants in Si, Ge, GaAs and diamond by 20% on average, the pressure shifts of 16 levels in Si, Ge, GaAs and InP by 19%, and the traceless dipoles of 6 defects in Si and diamond by 26%, with every clear sign right. Most of those levels' shifts are largely the band's own. No other host was checked, and so no oxide or nitride."], "members": [{"member": "Al on a site of Ge", "HSE06": -4.0, "DD-r²SCAN": -3.4, "HSEsol": -3.9}, {"member": "Ga on a site of Ge", "HSE06": -0.7, "DD-r²SCAN": -0.4, "HSEsol": -0.9}], "agreement": {"margin": 0.7, "all methods": {"on_each_member's_sign": {"agree": 1, "disagree": 0, "too_close_to_tell": 1}, "on_each_pair's_order": {"agree": 1, "disagree": 0}}, "DD-r²SCAN against HSE06": {"on_each_member's_sign": {"agree": 1, "disagree": 0, "too_close_to_tell": 1}, "on_each_pair's_order": {"agree": 1, "disagree": 0}, "mean_difference": 0.45, "mean_absolute_difference_as_percent_of_the_mean_size": 19.1, "mean_absolute_difference_in_changes_between_members_as_percent_of_their_mean_size": 9.1}, "HSEsol against HSE06": {"on_each_member's_sign": {"agree": 1, "disagree": 0, "too_close_to_tell": 1}, "on_each_pair's_order": {"agree": 1, "disagree": 0}, "mean_difference": -0.05, "mean_absolute_difference_as_percent_of_the_mean_size": 6.4, "mean_absolute_difference_in_changes_between_members_as_percent_of_their_mean_size": 9.1}}}]}